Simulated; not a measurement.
{"material": "F-43m CdS(110) on Cm ScAl₃N₄(010) [wurtzite (11-20)]", "family": "junctions of semiconductors and insulators", "design": {"substrate": "ScAl3N4", "film": "CdS F-43m", "fit": 1}, "method": "One abrupt interface between two stoichiometric slabs in vacuum, at 0 K, with the film strained to the substrate. Indices are on the axes of each space group's standard setting. Each crystal was relaxed beforehand in r²SCAN+rVV10 in VASP. The learned potential PET-MAD ranked its faces and endings, and with D3 chose the arrangement, and but for magnetic metals and some other magnets set the film's thinning and inner displacements and each slab's far face, which DFT holds as they are. r²SCAN+rVV10 in our DFT code (PAW, 480 eV, dipole correction) relaxed up to 6 Å on each side of the interface, and the same atoms of each slab alone, for up to three pairs of endings. The values are those of the pair with the highest work of separation less the cost of its two cuts, which is the potential's less what the bare slabs gain in DFT. Band edges are those of the unstrained bulk crystals in HSE06, plus any spin–orbit shift from r²SCAN in VASP, lined up by the atoms' potentials in each slab's middle, and followed to the interface along any field there.", "check_against_measurements": {"summary": "The valence offsets were compared with published measurements on 103 pairs, whatever face was measured, and the conduction offsets on 40, many of them derived from measured gaps. They were 0.91 and 0.93 eV off (root mean square). Half of the valence offsets were within 0.38 eV, but 19 missed by over 1 eV, and the worst by 3.9 eV. Sorted afterwards, those with a face that is said to be made neutral by a partly filled plane, or with a warning of a field, did no better than predicting no change, and those with a gap of over 6 eV were about 1.2 eV off. The work and the dipole are unchecked. About a fifth of the library was added after this comparison: most of its magnets, ordered alloys and semimetals, every crystal of over 24 atoms, and those with Pr, Nd or a noble gas.", "properties": {"valence offset": {"bar": "missed, with a mean error in a change of 0.92 eV, against a bar of 0.35 and 1.76 for predicting no change", "least_change_taken_as_resolved": "0.95 eV"}, "conduction offset": {"bar": "missed, with a mean error in a change of 0.70 eV, against a bar of 0.35 and 1.42 for predicting no change", "least_change_taken_as_resolved": "0.95 eV"}}}, "known_limit": "Our DFT code often warns that a k-mesh, which is shifted off Γ, lacks the crystal's symmetry. For 107 bulk crystals with that warning, the HSE06 gaps were within 0.1 eV of VASP's. Its effect on the slabs is untested.", "warnings": ["ScAl₃N₄ is a small ordered cell, which stands for a crystal whose mixed atoms are usually disordered. Its gap and band edges may differ from a random one's by a few tenths of an eV.", "Nothing tests how far the two crystals would react in time, or whether this interface could be grown. Other faces, endings or oxygen contents can give very different values."], "caution": "Some of these results are doubtful; see the notes after them.", "substrate": {"formula": "ScAl3N4", "space_group": "Cm", "lattice_lengths_A": [11.554, 3.202, 5.592], "face": "(010)", "cells_in_the_ending": 1, "outer_planes_before_relaxing": "ScAl₃N₄, ScAl₃N₄ at 1.6 Å", "on_the_relaxed_bare_face": "each element's outermost atom lies at a depth of 0.0 Å for Sc, 0.1 Å for N and 0.4 Å for Al", "hse06_gap_eV": 5.04, "r2scan_rvv10_gap_without_spin_orbit_coupling_eV": 4.23, "spin_orbit_coupling_included": false, "bare_ionisation_energy_eV": 6.02, "bare_electron_affinity_eV": 0.98}, "film": {"formula": "CdS", "space_group": "F-43m", "lattice_lengths_A": [5.862, 5.862, 5.862], "face": "(110)", "cells_in_the_ending": 1, "outer_planes_before_relaxing": "CdS, CdS at 2.1 Å", "on_the_relaxed_bare_face": "each element's outermost atom lies at a depth of 0.0 Å for S and 0.7 Å for Cd", "note": "The lattice lengths are the unstrained crystal's, and the bare levels the strained film's.", "hse06_gap_eV": 2.11, "r2scan_rvv10_gap_without_spin_orbit_coupling_eV": 1.5, "spin_orbit_coupling_included": true, "bare_ionisation_energy_eV": 6.65, "bare_electron_affinity_eV": 4.54}, "fit": "5 cells of CdS(110) on 2 of ScAl₃N₄(010), with [001] along [001], in 113.1 Å² and 302 atoms; the film is strained by −2.4% and −4.6% in the plane and +4.2% along its normal", "values": {"valence_offset_eV": 0.4, "conduction_offset_eV": -2.53, "work_of_separation_J_per_m2": 1.0, "shortest_distance_across_A": 2.2, "interface_dipole_eV": 1.03, "alignment": "straddling (type I), with the lower conduction edge in CdS and the higher valence edge in CdS"}, "standard_errors": {}, "definitions": {"valence_offset_eV": "The film's valence edge less the substrate's.", "conduction_offset_eV": "The film's conduction edge less the substrate's.", "work_of_separation_J_per_m2": "The energy to part the interface into two relaxed slabs, with the film still strained.", "shortest_distance_across_A": "The shortest distance between an atom of the substrate and one of the film.", "interface_dipole_eV": "How far joining raises the film's levels against the substrate's, from where a common vacuum level puts them."}, "search": ["the learned potential PET-MAD, with D3's dispersion, relaxed 32 placings, and has a work of separation of 1.05 J/m² for this one", "ScAl₃N₄ ends, before relaxing and in one cell of its face, in ScAl₃N₄, ScAl₃N₄ at 1.6 Å", "CdS ends, before relaxing and in one cell of its face, in CdS, CdS at 2.1 Å", "ScAl₃N₄'s indices are on its ordered cell's axes, and its (010) is the (11-20) face of its parent wurtzite"], "other_endings": [], "bonding": "shortest distance across 2.20 Å (Cd–N, the film's atom first); contacts within 1.17 times their covalent radii and 0.7 Å of both atoms' shortest: Cd–N 4.4 per nm² at 2.20–2.36 Å, S–Al 1.8 per nm² at 2.40–2.59 Å, S–Sc 1.8 per nm² at 2.55–3.11 Å, Cd–Al 0.9 per nm² at 2.80 Å", "structure": {"cell_A": [[5.592, 0.0, 0.0], [0.001, 20.222, 0.0], [0.0, 0.0, 56.0]], "symbols": "Sc Al Al Al N N N N Sc Al Al Al N N N N Sc Al Al Al N N N N Sc Al Al Al N N N N Sc Al Al Al N N N N Sc Al Al Al N N N N Sc Al Al Al N N N N Sc Al Al Al N N N N Sc Al Al Al N N N N Sc Al Al Al N N N N Sc Al Al Al N N N N Sc Al Al Al N N N N Sc Al Al Al N N N N Sc Al Al Al N N N N Sc Al Al Al N N N N Sc Al Al Al N N N N Sc Al Al Al N N N N Sc Al Al Al N N N N Sc Al Al Al N N N N Sc Al Al Al N N N N Sc Al Al Al N N N N Sc Al Al Al N N N N Sc Al Al Al N N N N Sc Al Al Al N N N N Cd S Cd S Cd S Cd S Cd S Cd S Cd S Cd S Cd S Cd S Cd S Cd S Cd S Cd S Cd S Cd S Cd S Cd S Cd S Cd S Cd S Cd S Cd S Cd S Cd S Cd S Cd S Cd S Cd S Cd S Cd S Cd S Cd S Cd S Cd S Cd S Cd S Cd S Cd S Cd S Cd S Cd S Cd S Cd S Cd S Cd S Cd S Cd S Cd S Cd S Cd S Cd S Cd S Cd S Cd S", "substrate_atoms": 192, "positions_from_the_learned_potential_A": [[2.72, 4.99, 7.26], [4.48, 2.71, 7.84], [3.01, 0.13, 7.71], [4.41, 7.66, 7.75], [4.64, 4.47, 7.55], [2.86, 1.93, 7.63], [4.55, 9.41, 7.35], [2.78, 6.93, 7.63], [0.03, 10.06, 8.94], [1.87, 7.6, 9.08], [5.57, 5.1, 9.04], [1.83, 2.55, 9.09], [2.0, 9.51, 9.08], [0.0, 7.06, 9.09], [1.73, 4.41, 8.96], [0.01, 2.03, 9.14], [2.77, 5.04, 10.62], [4.69, 2.62, 10.73], [2.84, 0.04, 10.69], [4.64, 7.6, 10.71], [4.78, 4.52, 10.68], [2.82, 2.01, 10.69], [4.58, 9.48, 10.62], [2.78, 7.12, 10.7], [0.0, 10.11, 12.27], [1.91, 7.68, 12.27], [0.04, 5.11, 12.27], [1.86, 2.54, 12.27], [2.0, 9.58, 12.27], [0.04, 7.07, 12.27], [1.76, 4.41, 12.27], [0.0, 2.08, 12.27], [2.8, 5.05, 13.87], [4.7, 2.63, 13.87], [2.83, 0.05, 13.87], [4.66, 7.6, 13.87], [4.79, 4.53, 13.87], [2.84, 2.01, 13.87], [4.55, 9.47, 13.87], [2.8, 7.13, 13.87], [0.0, 10.11, 15.47], [1.91, 7.68, 15.47], [0.04, 5.11, 15.47], [1.86, 2.54, 15.47], [2.0, 9.58, 15.47], [0.04, 7.07, 15.47], [1.76, 4.41, 15.47], [0.0, 2.08, 15.47], [2.8, 5.05, 17.07], [4.7, 2.63, 17.07], [2.83, 0.05, 17.07], [4.66, 7.6, 17.07], [4.79, 4.53, 17.07], [2.84, 2.01, 17.07], [4.55, 9.47, 17.07], [2.8, 7.13, 17.07], [0.0, 10.11, 18.67], [1.91, 7.68, 18.67], [0.04, 5.11, 18.67], [1.86, 2.54, 18.67], [2.0, 9.58, 18.67], [0.04, 7.07, 18.67], [1.76, 4.41, 18.67], [0.0, 2.08, 18.67], [2.78, 5.05, 20.32], [4.7, 2.63, 20.25], [2.84, 0.04, 20.27], [4.67, 7.62, 20.28], [4.78, 4.53, 20.29], [2.83, 2.0, 20.28], [4.58, 9.49, 20.32], [2.81, 7.13, 20.26], [5.56, 10.12, 22.0], [1.91, 7.68, 21.84], [0.02, 5.1, 21.9], [1.83, 2.53, 21.83], [1.97, 9.59, 21.87], [0.04, 7.06, 21.85], [1.77, 4.4, 21.98], [5.58, 2.05, 21.83], [2.77, 5.06, 23.63], [4.66, 2.52, 23.42], [2.84, 20.2, 23.5], [4.71, 7.59, 23.5], [4.74, 4.41, 23.5], [2.81, 1.92, 23.46], [4.46, 9.45, 23.62], [2.87, 7.1, 23.41], [5.33, 10.15, 25.32], [1.84, 7.77, 24.82], [0.06, 5.09, 25.0], [1.63, 2.54, 24.75], [1.7, 9.58, 24.95], [0.26, 6.88, 24.82], [1.71, 4.27, 25.28], [0.03, 1.73, 24.83], [2.72, 15.1, 7.26], [4.48, 12.82, 7.84], [3.01, 10.24, 7.71], [4.41, 17.77, 7.75], [4.64, 14.58, 7.55], [2.86, 12.04, 7.63], [4.55, 19.52, 7.35], [2.78, 17.04, 7.63], [0.03, 20.17, 8.94], [1.87, 17.71, 9.08], [5.57, 15.21, 9.04], [1.83, 12.66, 9.09], [2.01, 19.63, 9.08], [0.0, 17.17, 9.09], [1.73, 14.52, 8.96], [0.01, 12.14, 9.14], [2.77, 15.15, 10.62], [4.69, 12.73, 10.73], [2.84, 10.15, 10.69], [4.64, 17.71, 10.71], [4.78, 14.63, 10.68], [2.82, 12.12, 10.69], [4.58, 19.59, 10.62], [2.78, 17.23, 10.7], [0.0, 20.22, 12.27], [1.91, 17.79, 12.27], [0.04, 15.22, 12.27], [1.86, 12.66, 12.27], [2.0, 19.69, 12.27], [0.04, 17.18, 12.27], [1.76, 14.53, 12.27], [0.0, 12.19, 12.27], [2.8, 15.17, 13.87], [4.7, 12.74, 13.87], [2.83, 10.16, 13.87], [4.66, 17.71, 13.87], [4.79, 14.64, 13.87], [2.84, 12.12, 13.87], [4.55, 19.58, 13.87], [2.8, 17.25, 13.87], [0.0, 20.22, 15.47], [1.91, 17.79, 15.47], [0.04, 15.22, 15.47], [1.86, 12.66, 15.47], [2.0, 19.69, 15.47], [0.04, 17.18, 15.47], [1.76, 14.53, 15.47], [0.0, 12.19, 15.47], [2.8, 15.17, 17.07], [4.7, 12.74, 17.07], [2.83, 10.16, 17.07], [4.66, 17.71, 17.07], [4.79, 14.64, 17.07], [2.84, 12.12, 17.07], [4.55, 19.58, 17.07], [2.8, 17.25, 17.07], [0.0, 20.22, 18.67], [1.91, 17.79, 18.67], [0.04, 15.22, 18.67], [1.86, 12.66, 18.67], [2.0, 19.69, 18.67], [0.04, 17.18, 18.67], [1.76, 14.53, 18.67], [0.0, 12.19, 18.67], [2.79, 15.13, 20.3], [4.68, 12.72, 20.24], [2.83, 10.16, 20.28], [4.65, 17.71, 20.22], [4.77, 14.63, 20.26], [2.82, 12.13, 20.26], [4.56, 19.58, 20.29], [2.82, 17.22, 20.2], [0.0, 20.2, 21.91], [1.9, 17.74, 21.72], [0.01, 15.18, 21.86], [1.83, 12.64, 21.84], [1.99, 19.65, 21.88], [0.05, 17.15, 21.76], [1.74, 14.51, 21.93], [5.57, 12.19, 21.8], [2.73, 15.05, 23.61], [4.69, 12.71, 23.42], [2.74, 10.18, 23.5], [4.66, 17.66, 23.32], [4.73, 14.63, 23.48], [2.83, 12.15, 23.44], [4.55, 19.52, 23.52], [2.86, 17.1, 23.24], [5.56, 19.9, 25.23], [1.75, 17.76, 24.49], [5.58, 15.36, 25.0], [1.72, 12.63, 24.91], [1.99, 19.46, 25.05], [0.12, 17.18, 24.76], [1.57, 14.46, 25.26], [0.08, 11.97, 24.76], [2.83, 5.97, 48.06], [4.04, 7.99, 48.74], [5.2, 7.99, 46.52], [1.09, 5.97, 46.32], [2.45, 5.96, 44.2], [3.94, 7.98, 44.28], [5.19, 7.97, 42.09], [1.09, 5.95, 42.09], [2.4, 5.95, 39.93], [3.89, 7.97, 39.93], [5.19, 7.97, 37.77], [1.09, 5.95, 37.77], [2.4, 5.95, 35.62], [3.89, 7.97, 35.62], [5.19, 7.97, 33.46], [1.09, 5.95, 33.46], [2.5, 6.07, 31.41], [3.89, 8.11, 31.27], [4.9, 7.77, 28.95], [1.19, 6.11, 29.26], [2.24, 5.38, 27.13], [3.52, 7.76, 26.83], [2.83, 10.02, 48.06], [4.04, 12.04, 48.74], [5.2, 12.04, 46.52], [1.09, 10.01, 46.32], [2.45, 10.0, 44.2], [3.94, 12.03, 44.28], [5.19, 12.02, 42.09], [1.09, 10.0, 42.09], [2.4, 9.99, 39.93], [3.89, 12.02, 39.93], [5.19, 12.02, 37.77], [1.09, 10.0, 37.77], [2.4, 9.99, 35.62], [3.89, 12.02, 35.62], [5.19, 12.02, 33.46], [1.09, 10.0, 33.46], [2.17, 10.0, 31.16], [3.79, 11.96, 31.29], [4.85, 12.08, 28.98], [0.66, 9.96, 29.08], [2.24, 9.85, 27.18], [3.41, 12.01, 26.86], [2.83, 14.06, 48.06], [4.04, 16.08, 48.74], [5.2, 16.08, 46.52], [1.09, 14.06, 46.32], [2.45, 14.05, 44.2], [3.94, 16.07, 44.28], [5.19, 16.06, 42.09], [1.09, 14.04, 42.09], [2.4, 14.04, 39.93], [3.89, 16.06, 39.93], [5.19, 16.06, 37.77], [1.09, 14.04, 37.77], [2.4, 14.04, 35.62], [3.89, 16.06, 35.62], [5.19, 16.06, 33.46], [1.09, 14.04, 33.46], [2.38, 14.01, 31.31], [3.94, 16.0, 31.28], [5.21, 16.19, 29.1], [0.87, 14.0, 29.28], [2.3, 14.37, 27.33], [4.03, 16.08, 26.9], [2.83, 18.11, 48.06], [4.04, 20.13, 48.74], [5.2, 20.12, 46.52], [1.09, 18.1, 46.32], [2.45, 18.09, 44.2], [3.94, 20.12, 44.28], [5.2, 20.11, 42.09], [1.09, 18.08, 42.09], [2.4, 18.08, 39.93], [3.89, 20.11, 39.93], [5.2, 20.11, 37.77], [1.09, 18.08, 37.77], [2.4, 18.08, 35.62], [3.89, 20.11, 35.62], [5.2, 20.11, 33.46], [1.09, 18.08, 33.46], [2.54, 18.04, 31.41], [3.95, 20.14, 31.32], [0.18, 20.18, 29.61], [1.37, 18.0, 29.16], [2.65, 18.45, 27.05], [4.43, 20.06, 27.48], [2.83, 1.93, 48.06], [4.04, 3.95, 48.74], [5.2, 3.95, 46.52], [1.09, 1.93, 46.32], [2.45, 1.91, 44.2], [3.94, 3.94, 44.28], [5.19, 3.93, 42.09], [1.09, 1.91, 42.09], [2.4, 1.91, 39.93], [3.89, 3.93, 39.93], [5.19, 3.93, 37.77], [1.09, 1.91, 37.77], [2.4, 1.91, 35.62], [3.89, 3.93, 35.62], [5.19, 3.93, 33.46], [1.09, 1.91, 33.46], [2.43, 1.94, 31.3], [3.9, 3.97, 31.33], [5.57, 3.94, 29.5], [1.46, 2.02, 28.97], [4.66, 2.17, 26.81], [4.6, 4.53, 27.08]], "relaxed_positions_A": [[2.72, 4.99, 7.26], [4.48, 2.71, 7.84], [3.01, 0.13, 7.71], [4.41, 7.66, 7.75], [4.64, 4.47, 7.55], [2.86, 1.93, 7.63], [4.55, 9.41, 7.35], [2.78, 6.93, 7.63], [0.03, 10.06, 8.94], [1.87, 7.6, 9.08], [5.57, 5.1, 9.04], [1.83, 2.55, 9.09], [2.0, 9.51, 9.08], [0.0, 7.06, 9.09], [1.73, 4.41, 8.96], [0.01, 2.03, 9.14], [2.77, 5.04, 10.62], [4.69, 2.62, 10.73], [2.84, 0.04, 10.69], [4.64, 7.6, 10.71], [4.78, 4.52, 10.68], [2.82, 2.01, 10.69], [4.58, 9.48, 10.62], [2.78, 7.12, 10.7], [0.0, 10.11, 12.27], [1.91, 7.68, 12.27], [0.04, 5.11, 12.27], [1.86, 2.54, 12.27], [2.0, 9.58, 12.27], [0.04, 7.07, 12.27], [1.76, 4.41, 12.27], [0.0, 2.08, 12.27], [2.8, 5.05, 13.87], [4.7, 2.63, 13.87], [2.83, 0.05, 13.87], [4.66, 7.6, 13.87], [4.79, 4.53, 13.87], [2.84, 2.01, 13.87], [4.55, 9.47, 13.87], [2.8, 7.13, 13.87], [0.0, 10.11, 15.47], [1.91, 7.68, 15.47], [0.04, 5.11, 15.47], [1.86, 2.54, 15.47], [2.0, 9.58, 15.47], [0.04, 7.07, 15.47], [1.76, 4.41, 15.47], [0.0, 2.08, 15.47], [2.8, 5.05, 17.07], [4.7, 2.63, 17.07], [2.83, 0.05, 17.07], [4.66, 7.6, 17.07], [4.79, 4.53, 17.07], [2.84, 2.01, 17.07], [4.55, 9.47, 17.07], [2.8, 7.13, 17.07], [0.0, 10.11, 18.67], [1.91, 7.68, 18.67], [0.04, 5.11, 18.67], [1.86, 2.54, 18.67], [2.0, 9.58, 18.67], [0.04, 7.07, 18.67], [1.76, 4.41, 18.67], [0.0, 2.08, 18.67], [2.78, 5.04, 20.32], [4.7, 2.62, 20.26], [2.84, 0.04, 20.28], [4.67, 7.62, 20.28], [4.78, 4.52, 20.29], [2.83, 2.01, 20.28], [4.58, 9.5, 20.33], [2.81, 7.12, 20.26], [5.56, 10.11, 22.02], [1.92, 7.68, 21.84], [0.02, 5.1, 21.91], [1.84, 2.53, 21.84], [1.97, 9.58, 21.87], [0.05, 7.06, 21.84], [1.77, 4.4, 21.99], [5.58, 2.04, 21.83], [2.76, 5.05, 23.65], [4.65, 2.52, 23.42], [2.83, 20.2, 23.5], [4.71, 7.59, 23.5], [4.74, 4.4, 23.5], [2.8, 1.92, 23.46], [4.46, 9.45, 23.63], [2.88, 7.09, 23.41], [5.32, 10.14, 25.32], [1.83, 7.76, 24.81], [0.06, 5.09, 25.01], [1.63, 2.53, 24.77], [1.69, 9.57, 24.95], [0.26, 6.86, 24.8], [1.71, 4.25, 25.3], [0.03, 1.72, 24.83], [2.72, 15.1, 7.26], [4.48, 12.82, 7.84], [3.01, 10.24, 7.71], [4.41, 17.77, 7.75], [4.64, 14.58, 7.55], [2.86, 12.04, 7.63], [4.55, 19.52, 7.35], [2.78, 17.04, 7.63], [0.03, 20.17, 8.94], [1.87, 17.71, 9.08], [5.57, 15.21, 9.04], [1.83, 12.66, 9.09], [2.01, 19.63, 9.08], [0.0, 17.17, 9.09], [1.73, 14.52, 8.96], [0.01, 12.14, 9.14], [2.77, 15.15, 10.62], [4.69, 12.73, 10.73], [2.84, 10.15, 10.69], [4.64, 17.71, 10.71], [4.78, 14.63, 10.68], [2.82, 12.12, 10.69], [4.58, 19.59, 10.62], [2.78, 17.23, 10.7], [0.0, 20.22, 12.27], [1.91, 17.79, 12.27], [0.04, 15.22, 12.27], [1.86, 12.66, 12.27], [2.0, 19.69, 12.27], [0.04, 17.18, 12.27], [1.76, 14.53, 12.27], [0.0, 12.19, 12.27], [2.8, 15.17, 13.87], [4.7, 12.74, 13.87], [2.83, 10.16, 13.87], [4.66, 17.71, 13.87], [4.79, 14.64, 13.87], [2.84, 12.12, 13.87], [4.55, 19.58, 13.87], [2.8, 17.25, 13.87], [0.0, 20.22, 15.47], [1.91, 17.79, 15.47], [0.04, 15.22, 15.47], [1.86, 12.66, 15.47], [2.0, 19.69, 15.47], [0.04, 17.18, 15.47], [1.76, 14.53, 15.47], [0.0, 12.19, 15.47], [2.8, 15.17, 17.07], [4.7, 12.74, 17.07], [2.83, 10.16, 17.07], [4.66, 17.71, 17.07], [4.79, 14.64, 17.07], [2.84, 12.12, 17.07], [4.55, 19.58, 17.07], [2.8, 17.25, 17.07], [0.0, 20.22, 18.67], [1.91, 17.79, 18.67], [0.04, 15.22, 18.67], [1.86, 12.66, 18.67], [2.0, 19.69, 18.67], [0.04, 17.18, 18.67], [1.76, 14.53, 18.67], [0.0, 12.19, 18.67], [2.79, 15.12, 20.31], [4.69, 12.72, 20.25], [2.83, 10.17, 20.28], [4.66, 17.7, 20.22], [4.78, 14.63, 20.26], [2.82, 12.13, 20.26], [4.57, 19.58, 20.29], [2.82, 17.21, 20.2], [0.01, 20.19, 21.92], [1.9, 17.73, 21.73], [0.01, 15.19, 21.87], [1.82, 12.64, 21.85], [2.0, 19.64, 21.87], [0.05, 17.15, 21.76], [1.74, 14.52, 21.94], [5.57, 12.18, 21.81], [2.73, 15.03, 23.63], [4.69, 12.7, 23.43], [2.74, 10.18, 23.51], [4.66, 17.65, 23.33], [4.74, 14.62, 23.48], [2.82, 12.15, 23.44], [4.55, 19.51, 23.52], [2.86, 17.09, 23.25], [5.55, 19.88, 25.24], [1.76, 17.75, 24.51], [5.58, 15.36, 25.0], [1.71, 12.62, 24.91], [1.98, 19.46, 25.05], [0.12, 17.18, 24.77], [1.56, 14.45, 25.26], [0.07, 11.96, 24.76], [2.84, 5.99, 48.09], [4.04, 8.02, 48.77], [5.2, 8.01, 46.55], [1.1, 5.99, 46.35], [2.45, 5.98, 44.23], [3.94, 8.0, 44.31], [5.2, 7.99, 42.12], [1.1, 5.97, 42.12], [2.4, 5.97, 39.96], [3.89, 8.0, 39.96], [5.2, 7.99, 37.8], [1.1, 5.97, 37.8], [2.4, 5.97, 35.65], [3.89, 8.0, 35.65], [5.2, 7.99, 33.49], [1.1, 5.97, 33.49], [2.5, 6.08, 31.42], [3.9, 8.12, 31.31], [4.9, 7.79, 28.97], [1.19, 6.11, 29.29], [2.23, 5.4, 27.14], [3.55, 7.78, 26.85], [2.84, 10.04, 48.09], [4.04, 12.06, 48.77], [5.2, 12.06, 46.55], [1.1, 10.04, 46.35], [2.45, 10.02, 44.23], [3.94, 12.05, 44.31], [5.2, 12.04, 42.12], [1.1, 10.02, 42.12], [2.4, 10.02, 39.96], [3.89, 12.04, 39.96], [5.2, 12.04, 37.8], [1.1, 10.02, 37.8], [2.4, 10.02, 35.65], [3.89, 12.04, 35.65], [5.2, 12.04, 33.49], [1.1, 10.02, 33.49], [2.19, 10.01, 31.18], [3.79, 11.97, 31.33], [4.85, 12.07, 29.0], [0.68, 9.96, 29.11], [2.22, 9.85, 27.16], [3.41, 12.02, 26.91], [2.84, 14.08, 48.09], [4.04, 16.11, 48.77], [5.2, 16.1, 46.55], [1.1, 14.08, 46.35], [2.45, 14.07, 44.23], [3.94, 16.09, 44.31], [5.2, 16.08, 42.12], [1.1, 14.06, 42.12], [2.4, 14.06, 39.96], [3.89, 16.08, 39.96], [5.2, 16.08, 37.8], [1.1, 14.06, 37.8], [2.4, 14.06, 35.65], [3.89, 16.08, 35.65], [5.2, 16.08, 33.49], [1.1, 14.06, 33.49], [2.38, 14.02, 31.32], [3.93, 16.01, 31.32], [5.19, 16.19, 29.12], [0.86, 14.01, 29.32], [2.28, 14.35, 27.34], [4.0, 16.1, 26.92], [2.84, 18.13, 48.09], [4.04, 20.15, 48.77], [5.2, 20.15, 46.55], [1.1, 18.13, 46.35], [2.45, 18.11, 44.23], [3.94, 20.14, 44.31], [5.2, 20.13, 42.12], [1.1, 18.11, 42.12], [2.4, 18.11, 39.96], [3.89, 20.13, 39.96], [5.2, 20.13, 37.8], [1.1, 18.11, 37.8], [2.4, 18.11, 35.65], [3.89, 20.13, 35.65], [5.2, 20.13, 33.49], [1.1, 18.11, 33.49], [2.53, 18.05, 31.42], [3.94, 20.14, 31.36], [0.16, 20.2, 29.62], [1.34, 18.02, 29.19], [2.63, 18.45, 27.08], [4.4, 20.1, 27.51], [2.84, 1.95, 48.09], [4.04, 3.97, 48.77], [5.2, 3.97, 46.55], [1.1, 1.95, 46.35], [2.45, 1.94, 44.23], [3.94, 3.96, 44.31], [5.2, 3.95, 42.12], [1.1, 1.93, 42.12], [2.4, 1.93, 39.96], [3.89, 3.95, 39.96], [5.2, 3.95, 37.8], [1.1, 1.93, 37.8], [2.4, 1.93, 35.65], [3.89, 3.95, 35.65], [5.2, 3.95, 33.49], [1.1, 1.93, 33.49], [2.43, 1.95, 31.32], [3.9, 3.98, 31.36], [5.55, 3.95, 29.51], [1.45, 2.03, 28.99], [4.66, 2.18, 26.8], [4.59, 4.54, 27.09]], "largest_force_eV_per_A": 0.028}, "notes_on_the_results": {"warnings": ["The joined cell has rearranged, moving an atom of Cd in CdS by 2.3 Å, and another search could end elsewhere."]}, "run_times": ["structure search with the learned potential PET-MAD and D3 (302 atoms): 978 s on 16 vCPUs (AMD EPYC).", "r²SCAN+rVV10 potentials and edges of a bulk crystal in our DFT code, 2 runs (2 to 8 atoms): 4 to 13 s each on 16 vCPUs (AMD EPYC, Intel Xeon).", "HSE06 band edges of a bulk crystal in our DFT code, 2 runs (2 to 8 atoms): 7 to 8 s each on 16 vCPUs (AMD EPYC, Intel Xeon).", "r²SCAN+rVV10 relaxation of a slab in our DFT code (302 atoms): 1,166 s on 60 vCPUs (Intel Xeon).", "r²SCAN+rVV10 single point of a slab in our DFT code (302 atoms): 369 s on 60 vCPUs (Intel Xeon).", "r²SCAN+rVV10 relaxation of a slab in our DFT code, 2 runs (110 to 192 atoms): 112 to 552 s each on 16 vCPUs (AMD EPYC, Intel Xeon).", "r²SCAN+rVV10 single point of a slab in our DFT code, 2 runs (110 to 192 atoms): 115 to 141 s each on 16 vCPUs (AMD EPYC)."]}